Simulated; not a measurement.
{"formula": "Ba3Cu2", "space_group": "P-3m1", "property": "Bader charges", "method": {"name": "r²SCAN, with Bader's analysis of the density", "program": "our DFT code", "known_error": "In our tests on over 100 crystals, our DFT code's and VASP's mean charges of an element differed by 0.01 e in the median, and by about 0.3 e at most, in perchlorates, where our DFT code's match a calculation with all the electrons."}, "notes": ["A Bader charge is not an oxidation state: in a salt it's usually smaller, and in an alloy it also counts how the atoms share the space.", "Our own script averages the atoms' charges, and gives any maximum of the density on a bond between two like atoms of a non-metal or metalloid to those atoms.", "Electrons between the atoms, as in an electride, count as an atom's unless the density has a maximum there."], "structure": {"cell": {"a": 5.542, "c": 6.829}, "sites": [["Ba", "1a", 0, 0, 0], ["Ba", "2d", "1/3", "2/3", 0.3241], ["Cu", "2d", "1/3", "2/3", 0.8287]], "relaxed_in": "r²SCAN", "starting_structure": "a guess, made by putting other elements into a known structure and scaling its cell"}, "values": {"mean_charges_e": {"Ba": 0.94, "Cu": -1.41}, "mean_basin_volumes_Å3": {"Ba": 34.7, "Cu": 38.7}}, "ground_state": {"method": "r²SCAN", "program": "our DFT code", "energy_above_hull_meV_per_atom": 113, "magnetic_order": "none"}, "notes_on_the_results": {"notes": ["The remaining notes are on the crystal's structure and ground state.", "Another structure of this formula, one built by analogy with a form of Ba₃Ag₂, in space group R-3, lies 42 meV per atom below the crystal."]}, "run_times": {"this_property": ["Our DFT code, r²SCAN single point with Bader charges (5 atoms, 486 k-points): 14 s on 4 vCPUs (AMD EPYC)."]}}